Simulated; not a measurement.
{"property": "segregation of a dopant, solute or vacancy to a planar fault", "host": "C", "host_structure": "diamond-cubic", "fault": "coherent twin boundary on (1 1 1)", "guest": "In on a site of C, at a charge of −1", "series": ["Guests on sites of C at the coherent twin boundary on (1 1 1) in diamond-cubic C"], "definition": "A segregation energy is that of the cell with the guest at a site, less that with it at the reference, 9.0 Å from the fault's middle. A negative one means that the fault binds the guest. The cell has a uniform background of opposite charge, and no free carriers. The record is for this charge alone, which needn't be the stable one.", "method": "r²SCAN, with plane waves and PAW, in a fixed periodic cell of 432 sites, in which the faults lie 19 Å apart and the guest 8.7 Å from its images. The learned potential PET-MAD, which knows no charge, relaxed 24 starts, with the guest or its neighbours pushed off each site. r²SCAN relaxed every atom, from each ideal site, shaken and without symmetry. The plane waves faded out smoothly about a cutoff of 390 eV, with Gaussian smearing of 0.01 eV, and energies are taken to zero width. The k-mesh was 3×3×1, shifted off Γ. The DFT code's search for lower electronic states ran on each final structure, and included magnetic ones. HSE06 and PBEsol repeated the main sites as single points on r²SCAN's structures, at 390 and 390 eV. The structures were scaled by 0.998 for PBEsol, which brings the pure host to that functional's own volume. There is no spin–orbit coupling, and no vibration or temperature. Neighbours are listed out to 1.88 Å, or to 1.22 times the nearest one's distance if that is more.", "known_errors": "No segregation energy has been checked against a measurement. Wider or longer cells moved ten guests' energies by 0.003 eV (3%) on average, and at most by 0.019. A search with about three times the starts, and harder shakes, changed one of 32 cases drawn at random by over 0.01 eV: an interstitial H, by 0.08. None of those guests had a lone pair.", "segregation_energy_on_the_site_nearest_the_fault's_middle_eV": {"r2SCAN": -0.517, "HSE06": -0.496, "PBEsol": -0.501}, "agreement": "The methods agree on the sign. They span 0.021, or 4% of their mean size.", "sites": [{"height_ang": -0.78, "segregation_energy_eV": {"r2SCAN": -0.517, "HSE06": -0.496, "PBEsol": -0.501}, "r2SCAN": {"without_the_guest": {"stacking": "hexagonal", "neighbours_ang": "3 C at 1.543, 1 C at 1.565", "bader_charge_e": -0.01}, "neighbours_ang": "4 C at 1.899", "move_off_the_site_ang": 0.04, "bader_charge_e": 1.29, "gap_on_a_mesh_that_misses_the_band_edges_eV": 2.02}}, {"height_ang": -1.3, "segregation_energy_eV": {"r2SCAN": -0.51, "HSE06": -0.483, "PBEsol": -0.461}, "r2SCAN": {"without_the_guest": {"stacking": "cubic", "neighbours_ang": "4 C at 1.542", "bader_charge_e": 0.01}, "neighbours_ang": "1 C at 1.900, 3 C at 1.912", "move_off_the_site_ang": 0.0, "bader_charge_e": 1.34, "gap_on_a_mesh_that_misses_the_band_edges_eV": 2.04}}, {"height_ang": -2.84, "segregation_energy_eV": {"r2SCAN": 0.151}, "r2SCAN": {"without_the_guest": {"stacking": "cubic", "neighbours_ang": "4 C at 1.541", "bader_charge_e": 0.0}, "neighbours_ang": "4 C at 1.893", "move_off_the_site_ang": 0.01, "bader_charge_e": 1.3, "gap_on_a_mesh_that_misses_the_band_edges_eV": 1.98}}, {"height_ang": -3.35, "segregation_energy_eV": {"r2SCAN": 0.014}, "r2SCAN": {"without_the_guest": {"stacking": "cubic", "neighbours_ang": "4 C at 1.542", "bader_charge_e": 0.0}, "neighbours_ang": "4 C at 1.896", "move_off_the_site_ang": 0.02, "bader_charge_e": 1.31, "gap_on_a_mesh_that_misses_the_band_edges_eV": 1.97}}, {"height_ang": -7.46, "segregation_energy_eV": {"r2SCAN": 0.001}, "r2SCAN": {"without_the_guest": {"stacking": "cubic", "neighbours_ang": "4 C at 1.541", "bader_charge_e": 0.0}, "neighbours_ang": "4 C at 1.897", "move_off_the_site_ang": 0.01, "bader_charge_e": 1.31, "gap_on_a_mesh_that_misses_the_band_edges_eV": 1.91}}, {"height_ang": -9.01, "role": "the reference", "stands_at_eV": 0.0, "r2SCAN": {"without_the_guest": {"stacking": "cubic", "neighbours_ang": "4 C at 1.541", "bader_charge_e": 0.0}, "neighbours_ang": "4 C at 1.897", "move_off_the_site_ang": 0.01, "bader_charge_e": 1.31, "gap_on_a_mesh_that_misses_the_band_edges_eV": 1.9}}], "clean_fault_r2SCAN": {"energy_mJ_per_m2": 122, "expansion_along_the_normal_ang": 0.028, "volume_for_each_site_ang3": 5.65}, "perfect_crystal_r2SCAN": {"space_group": "Fd-3m (227)", "unstrained_cell_to_which_the_indices_refer": {"a_ang": 3.56, "b_ang": 3.56, "c_ang": 3.56, "alpha": 90.0, "beta": 90.0, "gamma": 90.0}, "bulk_modulus_at_fixed_shape_and_sites_GPa": 452, "unstrained_gap_eV": 4.36}, "structures_r2SCAN": {"about": "The atoms are those nearest the guest, in Å from it, with z along the fault's normal.", "cell_ang": [[7.551, -4.36, 0.0], [0.0, 8.72, 0.0], [0.0, 0.0, 37.051]], "at_a_height_of_-0.78_ang": ["In 0.000 0.000 0.000", "C 0.000 0.000 1.897", "C -1.536 0.887 -0.680", "C 0.000 -1.774 -0.680", "C 1.536 0.887 -0.680", "C 1.323 2.222 -0.064", "C 2.586 0.034 -0.064", "C -1.263 -2.256 -0.063", "C 1.263 -2.256 -0.063", "C -2.586 0.034 -0.063", "C -1.323 2.222 -0.063", "C -1.275 0.736 2.141", "C 0.000 -1.472 2.141", "C 1.275 0.736 2.141", "C -1.315 0.759 -2.150", "C 0.000 -1.519 -2.150", "C 1.315 0.759 -2.150"], "at_the_reference": ["In 0.000 0.000 0.000", "C 1.540 0.889 -0.658", "C 0.000 -1.779 -0.658", "C -1.540 0.889 -0.658", "C 0.000 0.000 1.898", "C 1.318 2.223 -0.040", "C 2.585 0.030 -0.040", "C -1.266 -2.253 -0.040", "C 1.266 -2.253 -0.040", "C -2.585 0.030 -0.040", "C -1.318 2.223 -0.040", "C -1.273 -0.735 2.135", "C 1.273 -0.735 2.135", "C 0.000 1.470 2.135", "C 1.317 0.761 -2.128", "C 0.000 -1.521 -2.128", "C -1.317 0.761 -2.128"]}, "run_times": ["r²SCAN relaxation of the perfect crystal, in the DFT code (2 atoms): 6 s on 8 vCPUs (AMD EPYC).", "r²SCAN relaxation of a fault, with single points of it and of the perfect crystal, in the DFT code (36 atoms): 49 s on 16 vCPUs (AMD EPYC).", "a search of a guest's sites and forms on the learned potential PET-MAD (432 atoms): 596 s on 32 vCPUs (AMD EPYC).", "r²SCAN runs of the wide cell without a guest, in the DFT code, 2 runs (432 atoms): 67 to 302 s each on 16 vCPUs (AMD EPYC, Intel Xeon).", "r²SCAN relaxation and single point of a guest at one site, in the DFT code, 6 runs (432 atoms): 407 to 938 s each on 16 vCPUs (AMD EPYC, AMD EPYC 9R45, Intel Xeon).", "HSE06 single points on r²SCAN's structures, in the DFT code (432 atoms): 103 s on one H100.", "PBEsol search for the perfect crystal's volume, in the DFT code (2 atoms): 3 s on 8 vCPUs (AMD EPYC).", "PBEsol single points on r²SCAN's structures, in the DFT code, 3 runs (432 atoms): 286 to 362 s each on 16 vCPUs (AMD EPYC, Intel Xeon 6975P-C)."]}